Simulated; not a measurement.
{"property": "local vibrational modes of a defect", "host": "silicon", "formula": "Si", "defect": "B on a site of Si paired with an interstitial Co", "symbol": "B_Si–Co_i", "charge": "0", "space_group_of_the_host": "Fd-3m", "series": ["Local modes of B on a site of Si paired with another defect, in silicon", "Local modes of B_Si–Co_i in silicon, by charge", "Local modes of B_Si–Co_i(0) across hosts"], "method": "Every value is calculated by DFT, and not measured, in the plane-wave PAW program VASP 6.6.1, and is in the meta-GGA r²SCAN unless it's under another method's name. The cell has 216 sites, on the lattice of r²SCAN in our DFT code, with one mean-value k-point, a cutoff of 500 eV and the PAW files B_GW, Co_pv and Si. Each run began with a rough one in PBEsol. The form and spin that it starts from were the lowest at this charge in HSE06, in a search of many sites, shapes and spins in our DFT code, on an earlier build, in which this charge is stable for some Fermi levels. That leaves out states whose carrier spreads into the host's bands. Such a search misses a lower form in about 4% of cases. r²SCAN relaxed that start, and moved the light atom (B#1) by ±0.02 Å along three axes. The other force constants began as the perfect supercell's in r²SCAN, with guessed springs for new bonds. Those that a local mode needs were then calculated, by further moves along it, until at least 95% of it lay along calculated moves. That analysis is by our own code. To compare methods, r²SCAN, the screened hybrid HSE06 and the GGAs PBEsol and RPBE were each set to relax the defect in a cell of 64 sites with one k-point, and to move it there along the highest of those modes, up to three (only the highest of a degenerate set), allowing for a small change in their shape. All keep that one lattice. Each method's own would change its values. There is no dispersion term, spin–orbit coupling, temperature or zero-point expansion of the lattice.", "lab_check": "For modes of heavier atoms, r²SCAN passed a check against 45 measured lines in semiconductors, with none in an oxide. It found no mode for one. Its harmonic values of the rest were 2.0% off on average and 9% at worst, and its changes between defects in one host were 8% off, with the right sign in 269 of the 270 that were over 3%. HSE06 was about 2% off, and PBEsol and RPBE 3 to 4% too low. Over both H and heavier atoms, 45 isotope shifts were 4.6% off. Most of the measured lines were read in abstracts, reviews and tables, and no mode in a gap of the host's bands was among them.", "known_error": "In four defects in silicon, a 2×2×2 k-mesh changed the local modes in this cell by at most 1.3%. But it changed the two of H beside Pt by 6% and 25%, and H beside Ag didn't converge on it, so a defect with a deep level and a soft bond can be much further off. Harder PAW files at 950 eV changed 115 defects' modes by 0.5% on average and 7% at most. Moving every atom changed three defects' by at most 0.2%. A mode near a band's edge can count as local in one cell and not in another, and one can be missed if it's weakly localised, above all in a gap, or if it lies mostly on a displaced neighbour. Under 1,000 cm⁻¹ HSE06's values, which come from its forces, are now and then rough. ", "definitions": "A local mode here lies outside the perfect crystal's phonon bands (over 1% above their top, or in a gap and 2.5% clear of them), and has at least 30% of its kinetic energy on the light atoms and their neighbours. The defect's other atoms may have modes of their own, which are given apart, and only where they were calculated and lie over 2% above the bands. The point group is that of the atoms within about 3 Å of the defect, to 0.05 Å. Modes that it makes degenerate are given as one, at their mean, since the cell's shape and its k-points can split them, and can lower the point group too. Wavenumbers are harmonic unless they're called anharmonic, and are for each element's commonest isotope. Whether a mode shows in infrared absorption or Raman scattering isn't calculated. A light atom's force constants and own wavenumbers are with every other atom held, along its three principal axes, and aren't lines of a spectrum. Its quartiles are those of the wavenumbers among which its kinetic energy along that axis is shared once all atoms move. Inside the host's bands these are rough, since they rest mostly on the perfect crystal's force constants, and are no sharp lines. A small v is a vacancy.", "notes": ["In the run with a net spin of 0 μB the energy stopped changing before the density was self-consistent, so that energy is rough.", "HSE06 has no value for a mode that may mix strongly with others in that method, or that it found unstable.", "PBEsol has no values, as by our test it relaxed to another structure, or put the unpaired electrons elsewhere.", "RPBE has no value for a mode that may mix strongly with others in that method, or that it found unstable."], "structure_in_r²SCAN": {"shape": "One Co lies between the sites, with 1 B at 2.13 Å and 9 Si at 2.44 to 2.81 Å. One B lies on a 4-fold site of Si, with 4 Si at 2.09 to 2.15 Å and 1 Co at 2.13 Å. Those two atoms are 2.13 Å apart.", "point_group": "C3v", "atoms_Å": {"B#1": "0.000 0.000 0.000", "Si#2": "-1.206 -1.206 1.204", "Co#3": "1.230 1.230 -1.230", "Si#4": "1.214 -1.300 -1.214", "Si#5": "1.215 1.214 1.299", "Si#6": "-1.300 1.214 -1.214"}, "largest_force_left_eV/Å": 0.006}, "electrons_in_r²SCAN": {"least_gap_within_one_spin_at_the_k_point_eV": 0.94}, "top_of_the_host's_phonon_bands_in_r²SCAN": "519 cm⁻¹, from the force constants of a perfect cell of 216 sites.", "local_modes": [{"r²SCAN_wavenumber_cm⁻¹": 652, "degeneracy": 1, "lies": "25% above the host's phonon bands", "motion": "It mainly stretches Si#2–B#1.", "shares_of_its_kinetic_energy": {"B#1": 0.87, "Si#2": 0.09}, "moves_for_a_longest_of_1": {"B#1": "0.58 0.58 -0.58", "Si#2": "-0.12 -0.12 0.12", "Si#4": "-0.04 0.00 0.04", "Si#5": "-0.04 -0.04 0.00", "Si#6": "0.00 -0.04 0.04"}, "changes_of_bonds_with_those_moves": {"B#1–Si#2": 1.21, "B#1–Co#3": -1.04, "B#1–Si#6": -0.35, "B#1–Si#4": -0.35, "B#1–Si#5": -0.35}, "direction_of_B#1's_move": "0° from a ⟨111⟩ direction", "isotopes_in_r²SCAN": [{"change": "¹⁰B in place of ¹¹B at B#1", "wavenumber_cm⁻¹": 679, "shift_cm⁻¹": 27.6}, {"change": "³⁰Si in place of ²⁸Si at Si#2", "wavenumber_cm⁻¹": 650, "shift_cm⁻¹": -2.0}], "by_method_with_64_sites_and_one_k_point_cm⁻¹": {"r²SCAN": 654, "HSE06": 644, "RPBE": 680}, "methods'_range_as_%_of_their_mean": 5.5}, {"r²SCAN_wavenumber_cm⁻¹": 525, "degeneracy": 2, "split_in_this_cell_into_cm⁻¹": [526, 524], "lies": "1% above the host's phonon bands", "shares_of_its_kinetic_energy": {"B#1": 0.32, "Si#4": 0.06, "Si#6": 0.06, "Si#5": 0.04}, "isotopes_in_r²SCAN": [{"change": "¹⁰B in place of ¹¹B at B#1", "no_value": "It then mixes with other modes, or no longer counts as local."}], "note": "In a cell of 64 sites with one k-point it changed its shape, or by over 6%, so its value is less sure, and the methods aren't compared on it."}], "light_atoms_in_r²SCAN": [{"atom": "B#1", "neighbours_Å": {"Si#2": 2.088, "Co#3": 2.131, "Si#6": 2.154, "Si#4": 2.154, "Si#5": 2.154}, "principal_axes": [{"axis": "-0.58 -0.58 0.58", "force_constant_eV/Å²": 15.3, "own_wavenumber_cm⁻¹": 615, "quartiles_cm⁻¹": [650, 650, 650]}, {"axis": "-0.60 0.78 0.18", "force_constant_eV/Å²": 8.75, "own_wavenumber_cm⁻¹": 465, "quartiles_cm⁻¹": [420, 510, 520]}, {"axis": "0.55 0.24 0.80", "force_constant_eV/Å²": 8.75, "own_wavenumber_cm⁻¹": 465, "quartiles_cm⁻¹": [420, 520, 520]}]}], "bonds_by_method_with_64_sites_and_one_k_point_Å": {"mean from B#1 to Si#2, Si#6, Si#4 and Si#5": {"r²SCAN": 2.147, "HSE06": 2.144, "RPBE": 2.143}}, "host_crystal": {"primitive_cell_Å": ["0.0000 2.7221 -2.7221", "-2.7221 -2.7221 0.0000", "0.0000 2.7221 2.7221"], "supercell_matrices": {"216 sites": [[-3, -6, -3], [-3, 0, 3], [-3, 0, -3]], "64 sites": [[-2, -4, -2], [-2, 0, 2], [-2, 0, -2]]}}, "run_times": ["r²SCAN relaxation, force constants and local modes, in VASP, in the main cell (217 atoms): 28,235 s on 32 vCPUs (AMD EPYC).", "r²SCAN relaxation and displacements, in VASP, in the small cell (65 atoms): 1,031 s on 16 vCPUs (AMD EPYC).", "HSE06 relaxation and displacements, in VASP, in the small cell (65 atoms): 3,244 s on 32 vCPUs (AMD EPYC).", "PBEsol relaxation and displacements, in VASP, in the small cell (65 atoms): 321 s on 16 vCPUs (AMD EPYC).", "RPBE relaxation and displacements, in VASP, in the small cell (65 atoms): 412 s on 16 vCPUs (AMD EPYC).", "r²SCAN single point at another spin, in VASP, in the small cell, 2 runs (65 atoms): 159 to 239 s each on 16 vCPUs (AMD EPYC, Intel Xeon)."]}